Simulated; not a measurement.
{"formula": "Li2ThI6", "space_group": "P-31c", "property": "Bader charges", "method": {"name": "r²SCAN+rVV10, with Bader's analysis of the density", "program": "our DFT code", "known_error": "In our tests on over 100 crystals, our DFT code's and VASP's mean charges of an element differed by 0.01 e in the median, and by about 0.3 e at most, in perchlorates, where our DFT code's match a calculation with all the electrons."}, "notes": ["A Bader charge is not an oxidation state: in a salt it's usually smaller, and in an alloy it also counts how the atoms share the space.", "Our own script averages the atoms' charges, and gives any maximum of the density on a bond between two like atoms of a non-metal or metalloid to those atoms.", "The values leave out spin–orbit coupling.", "The remaining notes are on the crystal's structure and ground state.", "The gap of a halide in r²SCAN+rVV10 is typically 25 to 35% too narrow, by our tests.", "With spin–orbit coupling a gap in r²SCAN+rVV10 is usually too narrow, so it needn't be nearer the real one than the gap without."], "values": {"mean_charges_e": {"Li": 0.91, "Th": 2.25, "I": -0.68}, "mean_basin_volumes_Å3": {"Li": 4.2, "Th": 22.7, "I": 50.2}}, "structure": {"cell": {"a": 7.434, "c": 13.926}, "sites": [["Li", "2a", 0, 0, 0.25], ["Li", "2c", "1/3", "2/3", 0.25], ["Th", "2d", "2/3", "1/3", 0.25], ["I", "12i", 0.0068, 0.3334, 0.1247]], "relaxed_in": "r²SCAN+rVV10", "starting_structure": "a guess, made by putting other elements into another crystal's structure, and relaxing or resizing it with learned potentials"}, "ground_state": {"method": "r²SCAN+rVV10", "program": "our DFT code", "energy_above_hull_meV_per_atom": 0, "magnetic_order": "none"}, "run_times": {"this_property": ["Our DFT code, r²SCAN+rVV10 single point with Bader charges (18 atoms, 75 k-points): 20 s on 16 vCPUs (Intel Xeon)."]}}